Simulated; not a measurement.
{"formula": "Hf2Zr3Ga3", "space_group": "P6_3/mcm", "property": "magnetic ground state among collinear orders", "method": {"name": "r²SCAN", "program": "dft", "known_error": "On metals with no moment on V to Ni or in an f shell in our tests, it told rightly whether a magnet has a net moment or is an antiferromagnet in 4 of 7, gave moments to 7 of 18 that have no magnetic order, and made weak magnets' moments several times too large. Its competing phases and elements may have used any of our builds. Put on one zero, their energies agreed within 0.13 meV per atom in nine of ten, but about one magnetic run in fifty ended in another state."}, "notes": ["The moments are spins alone, and a site's is that within a sphere whose radius is about 0.4 of its atom's shortest bond.", "The values leave out spin–orbit coupling."], "caution": "Some of these results are doubtful; see the notes after them.", "structure": {"cell": {"a": 8.032, "c": 5.747}, "sites": [["Hf", "4d", "1/3", "2/3", 0], ["Zr", "6g", 0.2443, 0, 0.25], ["Ga", "6g", 0.6067, 0, 0.25]], "relaxed_in": "r²SCAN", "starting_structure": "a guess, made by putting other elements into another crystal's structure, and relaxing or resizing it with learned potentials"}, "values": {"magnetic_order": "antiferromagnetic", "kind_of_order_is_decided_in_this_method": false, "net_moment_μB_per_formula_unit": 0.0, "site_moments_μB": {"Hf": [0.14, -0.14]}, "list_of_orders": [{"order": "parallel spins", "energy_meV_per_magnetic_atom": -5.0}, {"order": "the ground state's order (spins opposed in all of the Hf–Hf pairs at 4.64 Å)", "energy_meV_per_magnetic_atom": -4.1}, {"order": "no moments", "energy_meV_per_magnetic_atom": 0}]}, "ground_state": {"method": "r²SCAN", "program": "dft", "energy_above_hull_meV_per_atom": 0}, "notes_on_the_results": {"notes": ["By their coarse meshes of k-points, the list's energies can be several meV off.", "The magnetic order is undecided, since the lowest states are too close to rank with confidence. One of them has a net moment of 0.7 μB per formula unit, and the values are for another. Spins are parallel out to 2.87 Å, and opposed in all of the Hf–Hf pairs at 4.64 Å and in all at 5.46 Å. The spins form alternating (100) layers, 2.3 to 4.6 Å apart. DFT often gives a metal weak moments that the real one lacks, so this one's may not be real.", "This is the lowest state found from nine collinear starts. The list's distances and energies, per Hf, are from rougher runs with fewer k-points, on the structure relaxed from parallel spins. With the full k-points, and relaxed only where that promised a gain, this state lies 0.1 meV per Hf below parallel spins. Relaxing this order promised next to no gain, so its structure is the one to which the parallel start relaxed."]}}